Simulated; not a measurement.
{"formula": "Ra2CeRuO6", "space_group": "Fm-3m", "property": "Bader charges", "method": {"name": "r²SCAN, with Bader's analysis of the density", "program": "our DFT code", "known_error": "In our tests on over 100 crystals, our DFT code's and VASP's mean charges of an element differed by 0.01 e in the median, and by about 0.3 e at most, in perchlorates, where our DFT code's match a calculation with all the electrons."}, "notes": ["A Bader charge is not an oxidation state: in a salt it's usually smaller, and in an alloy it also counts how the atoms share the space.", "Our own script averages the atoms' charges, and gives any maximum of the density on a bond between two like atoms of a non-metal or metalloid to those atoms.", "The values leave out spin–orbit coupling.", "The remaining notes are on the crystal's structure and ground state.", "Nearly all the compounds of Ra from which the hull is built are copies of like elements' compounds, so a missing competing phase is likelier than usual.", "The magnetic orders were compared without spin–orbit coupling, which is strong on Ru, and can change which is lowest.", "r²SCAN can choose the wrong magnetic order, or give one to a crystal that really has none."], "caution": "The crystal's structure or ground state is in some doubt; see the notes after the results.", "values": {"mean_charges_e": {"Ra": 1.62, "Ce": 2.24, "Ru": 1.88, "O": -1.23}, "mean_basin_volumes_Å3": {"Ra": 25.1, "Ce": 15.1, "Ru": 10.6, "O": 13.0}}, "structure": {"cell": {"a": 8.511}, "sites": [["Ra", "8c", 0.25, 0.25, 0.25], ["Ce", "4a", 0, 0, 0], ["Ru", "4b", 0.5, 0.5, 0.5], ["O", "24e", 0.264, 0, 0]], "relaxed_in": "r²SCAN", "starting_structure": "a guess, made by putting other elements into another crystal's structure, with its cell estimated from like compounds, by learned potentials and a fit to DFT's volumes"}, "ground_state": {"method": "r²SCAN", "program": "our DFT code", "energy_above_hull_meV_per_atom": 5, "magnetic_order": "ferromagnetic"}, "notes_on_the_results": {"notes": ["The remaining notes are on the crystal's structure and ground state.", "A distortion to a lower symmetry strains the crystal by up to 0.7% and shifts atoms by up to 0.02 Å, which is averaged out in the structure that is given.", "Without a U, the gap in r²SCAN of a compound with moments on an open d shell can be several times too narrow."]}, "run_times": {"this_property": ["Our DFT code, r²SCAN single point with Bader charges (10 atoms, 7×7×7 k-mesh, spin-polarised): 84 s on 4 vCPUs (Intel Xeon)."]}}